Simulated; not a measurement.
{"film": "amorphous InGaZnO₄ (cooled at 3 K/ps)", "defect": "one F in place of an O", "series": "F atoms in place of O in amorphous InGaZnO₄ (cooled at 3 K/ps), from site to site", "method": "Plane-wave PAW DFT in our DFT code, at the one k-point (¼, ¼, ¼) and at the film's own fixed lattice. r²SCAN found the structures, with the middle of a smooth cutoff at 330 eV in the searches and then at 540 eV. HSE06, DD-PBE0 and HISS are single points at those structures, at 510 eV. DD-PBE0 has 1/ε∞ = 0.275 of exact exchange, by the film's calculated ε∞, and HISS is a double range-separated hybrid. An even number of electrons was relaxed without spin, and then tested for a lower magnetic state in r²SCAN, but not in the hybrids. \"HSE06, relaxed\" is no single point, but has each structure converged again in HSE06. At each charge DFT relaxed starting structures about the site. Where a first round of those gave a form of the wanted sort, with an even number of electrons, a learned potential proposed more. The lowest form of that sort was taken, which needn't be the lowest in the cell. Where hops were searched, it then settled, step by step, into any lower minimum that it reaches with its charge kept, either over less than 0.2 eV or, if that minimum is no hop away, by a way no higher than its lowest hop. The film wasn't annealed about it. At +1 it's the ion F⁻ at the chosen O's site, or within 2.5 Å of it. At −1, r²SCAN searched for a form that traps two further electrons on metals, of which one lies within 4.2 Å of that site or of the ion. Where there is none, or the level (+1/−1) lies over the conduction edge, it's a shallow donor as far as this search shows, and any such trap is at most metastable. Its starts had the ion at or beside its site, so that form and level are for an ion that has had no time to diffuse away. Parting into a neutral vacancy and a distant ion is often lower, and is estimated apart, where both were calculated. That adds the vacancy's formation energy to that of the added ion that is its cell's lowest in r²SCAN, with no interaction or barrier. Charge 0 wasn't searched, since all three traps of one electron that we tested gave it to the band in a larger cell. A hop moves the defect by over 1.5 Å, or changes which anions are bonded to each other. It keeps its charge all the way, and in r²SCAN has a barrier back of at least 0.15 eV. Ways on which the charge leaves for a band weren't aimed at, and don't count. A move of under 2.5 Å counts only if the ion both loses a metal and gains one. Changing places with an O was hardly searched. A hop may only cross the void that it's in, and leaving that can take several times as much, so the lowest doesn't show how mobile it is. Its hops were aimed at places between the film's atoms. Most leave its own site vacant, though an O may move in. Those by way of a second vacancy, which may be far lower, weren't searched. A hop's barrier is r²SCAN's highest saddle over the start, with no zero-point energy or correction for images. Where it has several, those within 0.1 eV of that one were tested too, and some lower ones, as where its prefactor is large. Its rate adds the waiting time over any of them that lengthens the wait by a quarter or more in some method. An untested one may still be the slowest. A rate is along that one way, and counts no time in any minimum but the start. A hop's end may fall further. A single hop may be undone, so these aren't the activation energies of diffusion. Climbing-image nudged elastic bands (NEBs) ran towards the likeliest neighbouring minima. A saddle was sought at each hump, and any that converged was relaxed down both sides, until saddles, or NEBs with no hump, joined the two ends, or a few rounds had run. The lowest hops found are given, with each sort of end in turn. Rates are from harmonic transition-state theory with quantum modes and no thermal expansion, times Skodje and Truhlar's tunnelling factor for a parabolic barrier. A prefactor is one saddle's rate divided by exp(−barrier/kT), so it includes the zero-point energy, which the barrier leaves out. Every method's rate has r²SCAN's prefactor, in which any other mode within 15 cm⁻¹ of zero counts as 15. The modes are the whole cell's, at the lower cutoff. Structures and charges are r²SCAN's. A way that was still unjoined after a few rounds of NEBs was dropped, unless those put it under every joined hop, in which case more were run. In, Ga and Zn count as bonded to O, F or N within 2.65, 2.35 and 2.5 Å, and to Cl within 0.35 more. Two anions are bonded within 2.1 Å, or 2.3 with Cl. A metal's count of O leaves out an added O₂. Its bond to O is broken or made if it passes that length by 0.15 Å on both sides.", "film's_making": "The film is modelled by 8 cubic, periodic and stoichiometric cells of 168 atoms, with no surface and no hydrogen of their own. A learned potential cooled each from a melt, at 3 K/ps from 1,900 to 700 K, at no pressure. r²SCAN relaxed the cells to zero pressure, though a cube keeps a shear stress of about 1 GPa, and aged them: it put a vacancy (neutral, and +2) or a proton at each O, or a hydride beside each metal atom, relaxed, undid that and relaxed again, and kept any form that was over 0.04 eV lower with no O–O or metal–metal bond. A wider search can still find lower ones. A sputtered or ALD film isn't made so, and its structure may differ.", "known_errors": "At 14 sites of seven such defects in two compositions, r²SCAN's search was repeated with about twice the starts and paths. Two, of F and Cl in an O's place, found lower starts and hadn't ended. Of the others' 14 lowest barriers, eight stayed within 0.05 eV, and six fell, by 3 to 23%, so a lower hop is often missed. Converged again in cells four times as large, in r²SCAN at the lower cutoff, 13 barriers moved by 0.06 eV (root mean square; 4% of their mean), and one of them by about 20%. Another, which moves 26 atoms, didn't converge there. At the same structures, 94 r²SCAN barriers, none of them O₂'s, differed in VASP by 0.05 eV (root mean square; 4% of their mean), and the oxide ion's by 9%. Against the RPA at the same structures, 131 barriers of F, Cl, N₂ and the oxide ion differed by 8% in r²SCAN, 4% in HSE06, 5% in DD-PBE0 and 14% in HISS (root mean squares, over their mean of 1.3 eV). These defects' prefactors weren't tested, and nor was the harmonic approximation.", "lab_check": "We know of no measured barrier or rate that is surely this defect's, so these values are unchecked.", "cell": {"atoms": "In24 Ga24 Zn24 O96", "side_Å": 12.85, "film's_density_g/cm³": 5.88}, "site": "cell 3, site 72 (InGaZn2), an O that was chosen at random, apart from its cell's others", "charges": [{"charge": "+1", "start": {"it_is": "a fluoride ion", "its_anions": [{"atom": "F", "its_metals_(and_how_many_O_each_has)": "Ga at 1.89 Å (3 O), Zn at 2.00 Å (3 O)", "Bader_charge_e": -0.79}]}, "search": "18 relaxations at neighbouring places, 16 NEBs and 13 saddles, some of which may be the same", "hops": [{"hop": "F moves to another place", "its_move_Å": 2.91, "its_metals": {"kept": "none", "lost": "GaZn", "gained": "In2"}, "from_its_site_at_the_start_and_the_end_Å": [0.4, 2.6], "an_O_ends_within_1_Å_of_where_it_was": true, "saddles_on_the_way": 2, "film's_change": {"furthest_move": "F by 2.91 Å", "move_over_0.5_Å": "1 F, 2 O and 2 Zn", "bonds_broken": "3 In–O, 1 Ga–O and 1 Zn–O", "bonds_made": "2 In–O, 1 Ga–O and 2 Zn–O"}, "saddle": {"its_unstable_mode_moves_most": "Ga", "its_anions": [{"atom": "F", "its_metals_(and_how_many_O_each_has)": "In at 2.08 Å (4 O), In at 2.25 Å (5 O)", "Bader_charge_e": -0.79}], "moving_O's_metals": "Zn at 1.90 Å (4 O), Ga at 1.99 Å (5 O), In at 2.37 Å (6 O)", "atoms_within_3.5_Å_of_the_moving_O_xyz": "O 0.00 0.00 0.00; Zn -0.34 -1.18 -1.45; Ga -0.99 -0.30 1.70; In -1.84 1.38 -0.56; Ga 1.30 2.08 0.08; O -1.48 1.50 1.58; In 2.19 -0.86 1.31; O 0.49 -1.24 2.35; O -0.12 2.66 -0.82; O -1.47 0.36 -2.44; O 1.92 1.41 1.70; F 2.19 -1.89 -0.50; O -2.24 -1.70 1.69; O -2.10 -2.27 -1.56", "imaginary_wavenumber_cm⁻¹": 74}, "end": {"it_is": "a fluoride ion", "its_anions": [{"atom": "F", "its_metals_(and_how_many_O_each_has)": "In at 2.12 Å (5 O), In at 2.22 Å (5 O)", "Bader_charge_e": -0.79}]}, "end_over_the_start_eV": {"r²SCAN": 0.47, "HSE06": 0.52, "DD-PBE0": 0.53, "HISS": 0.53, "HSE06, relaxed": 0.52}, "barrier_eV": {"r²SCAN": 1.36, "HSE06": 1.41, "DD-PBE0": 1.42, "HISS": 1.48, "HSE06, relaxed": 1.42}, "barrier's_range_across_methods": {"eV": 0.12, "percent_of_their_mean": 8}, "zero-point_change_eV": -0.04, "rates": {"100 °C": {"prefactor_THz": 700.0, "log10_of_the_rate_per_second": {"r²SCAN": -3.5, "HSE06": -4.1, "DD-PBE0": -4.4, "HISS": -5.1, "HSE06, relaxed": -4.3}, "range_in_decades": 1.6}, "250 °C": {"prefactor_THz": 640.0, "log10_of_the_rate_per_second": {"r²SCAN": 1.7, "HSE06": 1.3, "DD-PBE0": 1.1, "HISS": 0.6, "HSE06, relaxed": 1.2}, "range_in_decades": 1.1}, "400 °C": {"prefactor_THz": 620.0, "log10_of_the_rate_per_second": {"r²SCAN": 4.6, "HSE06": 4.3, "DD-PBE0": 4.1, "HISS": 3.7, "HSE06, relaxed": 4.2}, "range_in_decades": 0.9}}}], "barriers_of_the_other_hops_that_were_found,_in_r²SCAN_at_the_lower_cutoff_eV": [1.77, 1.9, 2.71, 2.89, 2.92, 3.14]}], "note_on_the_runs": "A run of rough relaxations has up to four, with the time of all and the steps of the longest.", "run_times": ["rough r²SCAN relaxations of a search, in our DFT code, 5 runs (168 atoms): 362 to 716 s each on 4 vCPUs (AMD EPYC).", "rough r²SCAN bands, with their saddles and descents, in our DFT code, 16 runs (168 atoms): 257 to 4,695 s each on 4 vCPUs (AMD EPYC, Intel Xeon).", "r²SCAN saddle search and single point, in our DFT code (168 atoms): 320 s on 8 vCPUs (Intel Xeon).", "single points in HSE06, DD-PBE0, HISS, with the search for lower states, in our DFT code, 2 runs (168 atoms): 43 to 54 s each on one H100.", "HSE06 saddle search and single point, in our DFT code (168 atoms): 31 s on one H100.", "r²SCAN relaxation and single point, in our DFT code (168 atoms): 898 s on 8 vCPUs (Intel Xeon).", "HSE06 relaxation and single point, in our DFT code (168 atoms): 27 s on one H100.", "the whole cell's rough r²SCAN force constants, by finite differences, in our DFT code, 2 runs (168 atoms): 210 to 249 s each on one H100."]}